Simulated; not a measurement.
{"series": "Adsorption of O2 on fluorinated crystalline oxides", "what_changes": "the oxide", "about": "These values are gathered from the members' own records, and the series may have further members that aren't given here. A pair of members is compared in the methods that have both. The methods disagree on it if two put it in opposite orders, each by more than any stated margin, and it's otherwise too close to tell if one is within that margin. Signs are counted likewise. A percentage is null where the mean size is within the margin. Agreement between methods doesn't show that they're right.", "quantities": [{"quantity": "adsorption energy, in eV", "methods_and_checks": ["Plane-wave PAW DFT, with one adsorbate in a periodic slab's cell. A learned potential proposed the poses, r²SCAN+rVV10 relaxed the best, and the other functionals took its lowest structure, which they relaxed again on metals and left as it was elsewhere, so another form may be lower in them. Each value is for the lowest structure found in which the adsorbate stays whole, counted from the clean slab and the free adsorbate, and is negative for binding. A member that reacted in every start, or in effect in its lowest structure, is missing. Reactions weren't searched for and no barrier was calculated, so a member with no remark on a lower product may be only metastable too. Members can also differ in their cell, as each one's coverage shows, and unlike surfaces in their slab's thickness and in how fully they're ended."], "members": [{"member": "fluorinated MgO(111), with 13.1 bridging F per nm²", "note": "1.1 per nm²; no bond to the surface; its class is unchecked against measurements", "r²SCAN+rVV10": -0.11, "rev-vdW-DF2": -0.07, "RPBE-D3": -0.09, "HSE06-D3": -0.1, "ωB97M-V": -0.1}, {"member": "fluorinated α-Al₂O₃(0001), with 15.3 bridging F per nm²", "note": "0.7 per nm²; no bond to the surface; its class is unchecked against measurements", "r²SCAN+rVV10": -0.11, "rev-vdW-DF2": -0.08, "RPBE-D3": -0.09, "HSE06-D3": -0.1, "ωB97M-V": -0.1}, {"member": "α-cristobalite SiO₂(101) with 4.9 F per nm²", "note": "0.6 per nm²; no bond to the surface; its class is unchecked against measurements", "r²SCAN+rVV10": -0.15, "rev-vdW-DF2": -0.1, "RPBE-D3": -0.1, "HSE06-D3": -0.09, "ωB97M-V": -0.13}, {"member": "fluorinated anatase TiO₂(101), with 5.2 terminal F and 5.2 bridging F per nm²", "note": "0.9 per nm²; no bond to the surface; its class is unchecked against measurements", "r²SCAN+rVV10": -0.15, "rev-vdW-DF2": -0.09, "RPBE-D3": -0.09, "HSE06-D3": -0.11, "ωB97M-V": -0.13}, {"member": "fluorinated wurtzite ZnO(10-10), with 11.9 F per nm²", "note": "0.7 per nm²; no bond to the surface; counted from a metastable form of the clean slab; its class is unchecked against measurements", "r²SCAN+rVV10": -0.19, "rev-vdW-DF2": -0.12, "RPBE-D3": -0.11, "HSE06-D3": -0.12, "ωB97M-V": -0.16}, {"member": "fluorinated β-Ga₂O₃(010), with 2.9 terminal F and 8.7 bridging F per nm²", "note": "0.7 per nm²; O partly bonded to the surface's Ga at 2.53 Å; counted from a metastable form of the clean slab; its class is unchecked against measurements", "r²SCAN+rVV10": -0.31, "rev-vdW-DF2": -0.19, "RPBE-D3": -0.11, "HSE06-D3": -0.16, "ωB97M-V": -0.27}, {"member": "fluorinated rutile GeO₂(110), with 5.6 terminal F and 5.6 bridging F per nm²", "note": "0.9 per nm²; no bond to the surface; its class is unchecked against measurements", "r²SCAN+rVV10": -0.13, "rev-vdW-DF2": -0.1, "RPBE-D3": -0.08, "HSE06-D3": -0.1, "ωB97M-V": -0.12}, {"member": "fluorinated bixbyite Y₂O₃(111), with 3.1 bridging F per nm²", "note": "0.5 per nm²; O bonded to the surface's Y at 2.88 Å; its class is unchecked against measurements", "r²SCAN+rVV10": -0.27, "rev-vdW-DF2": -0.22, "RPBE-D3": -0.13, "HSE06-D3": -0.17, "ωB97M-V": -0.21}, {"member": "fluorinated monoclinic ZrO₂(-111), with 18.0 F per nm²", "note": "0.8 per nm²; no bond to the surface; counted from a metastable form of the clean slab; its class is unchecked against measurements", "r²SCAN+rVV10": -0.19, "rev-vdW-DF2": -0.11, "RPBE-D3": -0.04, "HSE06-D3": -0.12, "ωB97M-V": -0.17}, {"member": "fluorinated bixbyite In₂O₃(111), with 3.4 bridging F per nm²", "note": "0.6 per nm²; no bond to the surface; its class is unchecked against measurements", "r²SCAN+rVV10": -0.25, "rev-vdW-DF2": -0.16, "RPBE-D3": -0.14, "HSE06-D3": -0.16, "ωB97M-V": -0.22}, {"member": "fluorinated rutile SnO₂(110), with 4.7 terminal F and 4.7 bridging F per nm²", "note": "0.8 per nm²; no bond to the surface; its class is unchecked against measurements; its own record has a doubt", "r²SCAN+rVV10": -0.16, "rev-vdW-DF2": -0.15, "RPBE-D3": -0.12, "HSE06-D3": -0.11}, {"member": "fluorinated hexagonal La₂O₃(0001), with 15.0 F per nm²", "note": "0.8 per nm²; O bonded to the surface's La at 3.03 Å; counted from a metastable form of the clean slab; its class is unchecked against measurements", "r²SCAN+rVV10": -0.19, "rev-vdW-DF2": -0.12, "RPBE-D3": -0.05, "HSE06-D3": -0.14, "ωB97M-V": -0.17}, {"member": "fluorinated monoclinic HfO₂(-111), with 18.3 F per nm²", "note": "0.8 per nm²; no bond to the surface; counted from a metastable form of the clean slab; its class is unchecked against measurements", "r²SCAN+rVV10": -0.18, "rev-vdW-DF2": -0.1, "RPBE-D3": -0.05, "HSE06-D3": -0.11, "ωB97M-V": -0.17}], "agreement": {"margin": 0.05, "all methods": {"on_each_member's_sign": {"agree": 10, "disagree": 0, "too_close_to_tell": 3}, "on_each_pair's_order": {"agree": 1, "disagree": 0, "too_close_to_tell": 77}}, "rev-vdW-DF2 against r²SCAN+rVV10": {"on_each_member's_sign": {"agree": 13, "disagree": 0}, "on_each_pair's_order": {"agree": 25, "disagree": 0, "too_close_to_tell": 53}, "mean_difference": 0.06, "mean_absolute_difference_as_percent_of_the_mean_size": 32.6, "mean_absolute_difference_in_changes_between_members_as_percent_of_their_mean_size": 49.4}, "RPBE-D3 against r²SCAN+rVV10": {"on_each_member's_sign": {"agree": 10, "disagree": 0, "too_close_to_tell": 3}, "on_each_pair's_order": {"agree": 10, "disagree": 0, "too_close_to_tell": 68}, "mean_difference": 0.0915, "mean_absolute_difference_as_percent_of_the_mean_size": 49.8, "mean_absolute_difference_in_changes_between_members_as_percent_of_their_mean_size": 96.3}, "HSE06-D3 against r²SCAN+rVV10": {"on_each_member's_sign": {"agree": 13, "disagree": 0}, "on_each_pair's_order": {"agree": 15, "disagree": 0, "too_close_to_tell": 63}, "mean_difference": 0.0615, "mean_absolute_difference_as_percent_of_the_mean_size": 33.5, "mean_absolute_difference_in_changes_between_members_as_percent_of_their_mean_size": 62.0}, "ωB97M-V against r²SCAN+rVV10": {"on_each_member's_sign": {"agree": 12, "disagree": 0}, "on_each_pair's_order": {"agree": 28, "disagree": 0, "too_close_to_tell": 38}, "mean_difference": 0.0233, "mean_absolute_difference_as_percent_of_the_mean_size": 12.6, "mean_absolute_difference_in_changes_between_members_as_percent_of_their_mean_size": 22.0}}}]}